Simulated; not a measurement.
{"formula": "RuNb4S8", "space_group": "P6_3/mmc", "property": "plasma frequency and Fermi velocity", "method": {"name": "r²SCAN", "program": "The DFT code and BoltzTraP2 26.3.1", "known_error": "In our tests on 28 metals, its plasma frequencies missed the measured ones by 13% in the median and were mostly too high, most of all in the magnets Fe and FeSn, at 1.7 and 2.6 times the measured."}, "notes": ["BoltzTraP2 interpolated the bands from 56 irreducible k-points. The sums over the Fermi surface are at 300 K, without spin–orbit coupling. The plasma frequency is Drude's, unscreened. All electrons are taken to have one mean free path λ, which isn't calculated. Correlations that make electrons heavier are left out."], "structure": {"cell": {"a": 6.676, "c": 11.955}, "sites": [["Ru", "2a", 0, 0, 0], ["Nb", "2b", 0, 0, 0.25], ["Nb", "6h", 0.4933, 0.9866, 0.25], ["S", "4f", "1/3", "2/3", 0.1159], ["S", "12k", 0.1657, 0.3314, 0.6204]], "relaxed_in": "r²SCAN", "starting_structure": "a guess, made by putting other elements into another crystal's structure, and relaxing or resizing it with learned potentials"}, "values": {"plasma_frequency_eV": 1.63, "rms_fermi_velocity_1e5_m_per_s": 2.65, "resistivity_times_mean_free_path_1e-16_ohm_m2": 50.7, "lowest_plasma_frequency_eV": 1.46, "highest_plasma_frequency_eV": 1.92, "resistivity_times_mean_free_path_along_best_axis_1e-16_ohm_m2": 40.2, "resistivity_times_mean_free_path_along_worst_axis_1e-16_ohm_m2": 58.2}, "ground_state": {"method": "r²SCAN", "program": "dft", "energy_above_hull_meV_per_atom": 0, "magnetic_order": "none"}, "notes_on_the_results": {"notes": ["The plasma frequency is 1.46 eV in the ab plane and 1.92 along c, with a root mean square of 1.63. On their own k-mesh, these sums have 0.26 states per eV and atom at the Fermi level.", "The resistivity times λ is 58.2 × 10⁻¹⁶ Ω m² in the ab plane and 40.2 along c, with a harmonic mean of 50.7."]}, "run_times": {"this_property": ["r²SCAN single point with band energies, 3 runs (26 atoms, 144 k-points): from 11 s (bands at 24 k-points) to 61 s (bands at 320 k-points) on 16 vCPUs (AMD EPYC), summing to 88 s.", "BoltzTraP2, band interpolation and Boltzmann transport, 2 runs (26 atoms): 2 s (7 bands, 24 irreducible k-points) and 2 s (8 bands, 56 irreducible k-points) on 4 vCPUs (AMD EPYC).", "Together these used 24 vCPU-minutes."]}}